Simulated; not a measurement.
{"material": "Pm-3m CsHgF₃(100) on Fm-3m KI(100)", "family": "junctions of semiconductors and insulators", "design": {"substrate": "KI", "film": "CsHgF3", "fit": 1}, "method": "One abrupt interface between two stoichiometric slabs in vacuum, at 0 K, with the film strained to the substrate. Indices are on the axes of each space group's standard setting. Each crystal was relaxed beforehand in r²SCAN+rVV10 in VASP. The learned potential PET-MAD ranked its faces and endings, and with D3 chose the arrangement, and but for magnetic metals and some other magnets set the film's thinning and inner displacements and each slab's far face, which DFT holds as they are. r²SCAN+rVV10 in our DFT code (PAW, 480 eV, dipole correction) relaxed up to 6 Å on each side of the interface, and the same atoms of each slab alone, for up to three pairs of endings. The values are those of the pair with the highest work of separation less the cost of its two cuts, which is the potential's less what the bare slabs gain in DFT. Band edges are those of the unstrained bulk crystals in HSE06, plus any spin–orbit shift from r²SCAN in VASP, lined up by the atoms' potentials in each slab's middle, and followed to the interface along any field there.", "check_against_measurements": {"summary": "The valence offsets were compared with published measurements on 103 pairs, whatever face was measured, and the conduction offsets on 40, many of them derived from measured gaps. They were 0.91 and 0.93 eV off (root mean square). Half of the valence offsets were within 0.38 eV, but 19 missed by over 1 eV, and the worst by 3.9 eV. Sorted afterwards, those with a face that is said to be made neutral by a partly filled plane, or with a warning of a field, did no better than predicting no change, and those with a gap of over 6 eV were about 1.2 eV off. The work and the dipole are unchecked. About a fifth of the library was added after this comparison: most of its magnets, ordered alloys and semimetals, every crystal of over 24 atoms, and those with Pr, Nd or a noble gas.", "properties": {"valence offset": {"bar": "missed, with a mean error in a change of 0.92 eV, against a bar of 0.35 and 1.76 for predicting no change", "least_change_taken_as_resolved": "0.95 eV"}, "conduction offset": {"bar": "missed, with a mean error in a change of 0.70 eV, against a bar of 0.35 and 1.42 for predicting no change", "least_change_taken_as_resolved": "0.95 eV"}}}, "known_limit": "Our DFT code often warns that a k-mesh, which is shifted off Γ, lacks the crystal's symmetry. For 107 bulk crystals with that warning, the HSE06 gaps were within 0.1 eV of VASP's. Its effect on the slabs is untested.", "warnings": ["Nothing tests how far the two crystals would react in time, or whether this interface could be grown. Other faces, endings or oxygen contents can give very different values."], "caution": "Some of these results are doubtful; see the notes after them.", "substrate": {"formula": "KI", "space_group": "Fm-3m", "lattice_lengths_A": [7.013, 7.013, 7.013], "face": "(100)", "cells_in_the_ending": 1, "outer_planes_before_relaxing": "KI, KI at 3.5 Å", "on_the_relaxed_bare_face": "each element's outermost atom lies at a depth of 0.0 Å for I and 0.1 Å for K", "hse06_gap_eV": 4.71, "r2scan_rvv10_gap_without_spin_orbit_coupling_eV": 4.57, "spin_orbit_coupling_included": true, "bare_ionisation_energy_eV": 5.9, "bare_electron_affinity_eV": 1.18}, "film": {"formula": "CsHgF3", "space_group": "Pm-3m", "lattice_lengths_A": [4.573, 4.573, 4.573], "face": "(100)", "cells_in_the_ending": 1, "outer_planes_before_relaxing": "HgF₂, CsF at 2.3 Å", "on_the_relaxed_bare_face": "each element's outermost atom lies at a depth of 0.0 Å for F, 0.0 Å for Hg and 2.3 Å for Cs", "note": "The lattice lengths are the unstrained crystal's, and the bare levels the strained film's.", "hse06_gap_eV": 2.33, "r2scan_rvv10_gap_without_spin_orbit_coupling_eV": 1.19, "spin_orbit_coupling_included": true, "bare_ionisation_energy_eV": 7.03, "bare_electron_affinity_eV": 4.7}, "fit": "5 cells of CsHgF₃(100) on 4 of KI(100), with [02-1] along [011], in 98.4 Å² and 173 atoms; the film is strained by −3.0% and −3.0% in the plane and +3.1% along its normal", "values": {"valence_offset_eV": -0.47, "conduction_offset_eV": -2.85, "work_of_separation_J_per_m2": 0.57, "shortest_distance_across_A": 2.53, "interface_dipole_eV": 0.66, "alignment": "staggered (type II), with the lower conduction edge in CsHgF₃ and the higher valence edge in KI"}, "standard_errors": {}, "definitions": {"valence_offset_eV": "The film's valence edge less the substrate's.", "conduction_offset_eV": "The film's conduction edge less the substrate's.", "work_of_separation_J_per_m2": "The energy to part the interface into two relaxed slabs, with the film still strained.", "shortest_distance_across_A": "The shortest distance between an atom of the substrate and one of the film.", "interface_dipole_eV": "How far joining raises the film's levels against the substrate's, from where a common vacuum level puts them."}, "search": ["the learned potential PET-MAD, with D3's dispersion, relaxed 32 placings of 2 pairs of endings, and has a work of separation of 0.55 J/m² for this one", "KI ends, before relaxing and in one cell of its face, in KI, KI at 3.5 Å", "CsHgF₃ ends, before relaxing and in one cell of its face, in HgF₂, CsF at 2.3 Å"], "other_endings": ["in the same DFT with CsHgF₃ ending in CsF, HgF₂ at 2.3 Å, which ranks 0.40 J/m² behind: valence offset −0.92 eV, conduction offset −3.30 eV, dipole −0.90 eV and work of separation 0.18 J/m², with a bare ionisation energy of 5.92 eV for CsHgF₃ and F–K nearest across (its joined cell's furthest atom, of F, moved 0.36 Å)"], "bonding": "shortest distance across 2.53 Å (F–K, the film's atom first); contacts within 1.17 times their covalent radii and 0.7 Å of both atoms' shortest: F–K 8.1 per nm² at 2.53–2.95 Å, Hg–I 4.1 per nm² at 2.88–3.03 Å, Hg–K 1.0 per nm² at 3.08 Å", "structure": {"cell_A": [[9.918, 0.0, 0.0], [0.0, 9.918, 0.0], [0.0, 0.0, 56.0]], "symbols": "K I K I K I K I K I K I K I K I K I K I K I K I K I K I K I K I K I K I K I K I K I K I K I K I Cs F Hg F F Cs F Hg F F Cs F Hg F F Cs F Hg F F Cs F Hg F F Cs F Hg F F Cs F Hg F F Cs F Hg F F Cs F Hg F F Cs F Hg F F Cs F Hg F F Cs F Hg F F Cs F Hg F F Cs F Hg F F Cs F Hg F F Cs F Hg F F Cs F Hg F F Cs F Hg F F Cs F Hg F F Cs F Hg F F Cs F Hg F F Cs F Hg F F Cs F Hg F F Cs F Hg F F Cs F Hg F F", "substrate_atoms": 48, "positions_from_the_learned_potential_A": [[2.48, 2.48, 7.3], [0.0, 0.0, 7.27], [0.01, 0.01, 10.78], [2.48, 2.48, 10.79], [2.48, 2.48, 14.29], [9.92, 0.0, 14.29], [0.0, 0.0, 17.8], [2.48, 2.48, 17.8], [2.47, 2.5, 21.36], [9.89, 0.02, 21.28], [9.79, 0.06, 24.87], [2.61, 2.5, 24.83], [2.48, 7.44, 7.3], [0.0, 4.96, 7.27], [0.01, 4.97, 10.78], [2.48, 7.44, 10.79], [2.48, 7.44, 14.29], [9.92, 4.96, 14.29], [0.0, 4.96, 17.8], [2.48, 7.44, 17.8], [2.41, 7.43, 21.34], [0.02, 4.94, 21.22], [9.85, 4.9, 26.0], [2.25, 7.59, 24.82], [7.44, 2.48, 7.3], [4.96, 0.0, 7.27], [4.97, 0.01, 10.78], [7.43, 2.48, 10.79], [7.44, 2.48, 14.29], [4.96, 0.0, 14.29], [4.96, 0.0, 17.8], [7.44, 2.48, 17.8], [7.45, 2.53, 21.31], [4.97, 9.9, 21.28], [5.25, 9.73, 24.75], [7.49, 2.58, 24.77], [7.44, 7.44, 7.3], [4.96, 4.96, 7.27], [4.97, 4.97, 10.78], [7.43, 7.44, 10.79], [7.44, 7.44, 14.29], [4.96, 4.96, 14.29], [4.96, 4.96, 17.8], [7.44, 7.44, 17.8], [7.48, 7.37, 21.27], [4.93, 4.98, 21.29], [4.79, 5.17, 24.94], [7.58, 7.18, 24.65], [1.83, 0.98, 48.58], [0.83, 7.93, 48.73], [0.84, 7.93, 46.41], [2.83, 8.9, 46.37], [9.76, 9.9, 46.38], [1.83, 0.98, 44.02], [0.84, 7.92, 44.05], [0.84, 7.92, 41.7], [2.83, 8.92, 41.7], [9.77, 9.91, 41.7], [1.83, 0.98, 39.34], [0.84, 7.92, 39.34], [0.84, 7.92, 36.98], [2.83, 8.92, 36.98], [9.77, 9.91, 36.98], [1.83, 0.98, 34.63], [0.84, 7.92, 34.63], [0.84, 7.92, 32.27], [2.83, 8.92, 32.27], [9.77, 9.91, 32.27], [1.68, 1.05, 29.93], [0.88, 7.88, 29.87], [1.03, 7.9, 27.5], [2.83, 9.07, 28.1], [9.8, 0.01, 27.43], [3.82, 6.93, 48.58], [2.82, 3.96, 48.73], [2.82, 3.96, 46.41], [4.82, 4.93, 46.37], [1.82, 5.94, 46.38], [3.82, 6.93, 44.02], [2.82, 3.96, 44.05], [2.83, 3.96, 41.7], [4.81, 4.95, 41.7], [1.83, 5.94, 41.7], [3.82, 6.93, 39.34], [2.83, 3.96, 39.34], [2.83, 3.96, 36.98], [4.81, 4.95, 36.98], [1.83, 5.94, 36.98], [3.82, 6.93, 34.63], [2.83, 3.96, 34.63], [2.83, 3.96, 32.27], [4.81, 4.95, 32.27], [1.83, 5.94, 32.27], [3.77, 6.8, 29.9], [2.82, 3.9, 29.88], [2.84, 3.69, 27.53], [4.89, 4.82, 27.47], [1.81, 5.68, 27.66], [7.79, 8.91, 48.58], [6.78, 5.94, 48.73], [6.79, 5.94, 46.41], [8.79, 6.91, 46.37], [5.79, 7.92, 46.38], [7.78, 8.91, 44.02], [6.79, 5.94, 44.05], [6.79, 5.94, 41.7], [8.78, 6.93, 41.7], [5.8, 7.92, 41.7], [7.78, 8.92, 39.34], [6.79, 5.94, 39.34], [6.79, 5.94, 36.98], [8.78, 6.93, 36.98], [5.8, 7.92, 36.98], [7.78, 8.92, 34.63], [6.79, 5.94, 34.63], [6.79, 5.94, 32.27], [8.78, 6.93, 32.27], [5.8, 7.92, 32.27], [7.98, 8.87, 29.92], [6.72, 6.11, 29.8], [6.79, 6.17, 27.48], [8.98, 6.84, 27.73], [5.17, 7.65, 26.94], [9.77, 4.94, 48.58], [8.77, 1.97, 48.73], [8.78, 1.98, 46.41], [0.85, 2.95, 46.37], [7.78, 3.95, 46.38], [9.77, 4.95, 44.02], [8.77, 1.97, 44.05], [8.78, 1.97, 41.7], [0.84, 2.97, 41.7], [7.78, 3.96, 41.7], [9.77, 4.95, 39.34], [8.78, 1.97, 39.34], [8.78, 1.97, 36.98], [0.84, 2.97, 36.98], [7.78, 3.96, 36.98], [9.77, 4.95, 34.63], [8.78, 1.97, 34.63], [8.78, 1.97, 32.27], [0.84, 2.97, 32.27], [7.78, 3.96, 32.27], [9.77, 4.93, 29.95], [8.59, 1.89, 29.75], [8.47, 1.94, 27.46], [0.62, 2.97, 27.67], [7.85, 4.18, 27.72], [5.8, 2.96, 48.58], [4.8, 9.91, 48.73], [4.81, 9.91, 46.41], [6.8, 0.96, 46.37], [3.81, 1.97, 46.38], [5.8, 2.96, 44.02], [4.81, 9.91, 44.05], [4.81, 9.91, 41.7], [6.79, 0.98, 41.7], [3.82, 1.97, 41.7], [5.8, 2.97, 39.34], [4.81, 9.91, 39.34], [4.81, 9.91, 36.98], [6.79, 0.98, 36.98], [3.82, 1.97, 36.98], [5.8, 2.97, 34.63], [4.81, 9.91, 34.63], [4.81, 9.91, 32.27], [6.79, 0.98, 32.27], [3.82, 1.97, 32.27], [5.83, 3.1, 29.96], [5.18, 9.79, 30.03], [4.89, 9.73, 27.84], [6.87, 0.24, 27.05], [4.08, 1.87, 27.99]], "relaxed_positions_A": [[2.48, 2.48, 7.3], [0.0, 0.0, 7.27], [0.01, 0.01, 10.78], [2.48, 2.48, 10.79], [2.48, 2.48, 14.29], [9.92, 0.0, 14.29], [0.0, 0.0, 17.8], [2.48, 2.48, 17.8], [2.47, 2.5, 21.33], [9.88, 0.03, 21.32], [9.78, 0.09, 24.85], [2.65, 2.46, 24.89], [2.48, 7.44, 7.3], [0.0, 4.96, 7.27], [0.01, 4.97, 10.78], [2.48, 7.44, 10.79], [2.48, 7.44, 14.29], [9.92, 4.96, 14.29], [0.0, 4.96, 17.8], [2.48, 7.44, 17.8], [2.4, 7.44, 21.3], [0.02, 4.93, 21.29], [9.87, 4.88, 26.04], [2.23, 7.62, 24.85], [7.44, 2.48, 7.3], [4.96, 0.0, 7.27], [4.97, 0.01, 10.78], [7.43, 2.48, 10.79], [7.44, 2.48, 14.29], [4.96, 0.0, 14.29], [4.96, 0.0, 17.8], [7.44, 2.48, 17.8], [7.44, 2.54, 21.28], [4.97, 9.89, 21.32], [5.33, 9.66, 24.74], [7.46, 2.59, 24.81], [7.44, 7.44, 7.3], [4.96, 4.96, 7.27], [4.97, 4.97, 10.78], [7.43, 7.44, 10.79], [7.44, 7.44, 14.29], [4.96, 4.96, 14.29], [4.96, 4.96, 17.8], [7.44, 7.44, 17.8], [7.48, 7.37, 21.24], [4.92, 4.98, 21.35], [4.76, 5.21, 24.93], [7.62, 7.11, 24.68], [1.83, 0.99, 48.51], [0.83, 7.93, 48.65], [0.84, 7.93, 46.34], [2.83, 8.91, 46.3], [9.76, 9.91, 46.3], [1.83, 0.99, 43.95], [0.84, 7.93, 43.97], [0.84, 7.93, 41.62], [2.83, 8.92, 41.62], [9.77, 9.92, 41.62], [1.83, 0.99, 39.26], [0.84, 7.93, 39.26], [0.84, 7.93, 36.91], [2.83, 8.92, 36.91], [9.77, 9.92, 36.91], [1.83, 0.99, 34.55], [0.84, 7.93, 34.55], [0.84, 7.93, 32.19], [2.83, 8.92, 32.19], [9.77, 9.92, 32.19], [1.69, 1.06, 29.9], [0.88, 7.89, 29.82], [1.03, 7.89, 27.46], [2.81, 9.07, 28.1], [9.78, 0.02, 27.39], [3.82, 6.94, 48.51], [2.82, 3.97, 48.65], [2.82, 3.97, 46.34], [4.82, 4.94, 46.3], [1.82, 5.94, 46.3], [3.82, 6.94, 43.95], [2.82, 3.96, 43.97], [2.83, 3.97, 41.62], [4.81, 4.96, 41.62], [1.83, 5.95, 41.62], [3.82, 6.94, 39.26], [2.83, 3.97, 39.26], [2.83, 3.97, 36.91], [4.81, 4.96, 36.91], [1.83, 5.95, 36.91], [3.82, 6.94, 34.55], [2.83, 3.97, 34.55], [2.83, 3.97, 32.19], [4.81, 4.96, 32.19], [1.83, 5.95, 32.19], [3.78, 6.81, 29.85], [2.83, 3.91, 29.83], [2.84, 3.67, 27.49], [4.89, 4.83, 27.43], [1.82, 5.67, 27.67], [7.78, 8.92, 48.51], [6.78, 5.95, 48.65], [6.79, 5.95, 46.34], [8.79, 6.92, 46.3], [5.79, 7.93, 46.3], [7.78, 8.92, 43.95], [6.79, 5.95, 43.97], [6.79, 5.95, 41.62], [8.78, 6.94, 41.62], [5.8, 7.93, 41.62], [7.78, 8.92, 39.26], [6.79, 5.95, 39.26], [6.79, 5.95, 36.91], [8.78, 6.94, 36.91], [5.8, 7.93, 36.91], [7.78, 8.92, 34.55], [6.79, 5.95, 34.55], [6.79, 5.95, 32.19], [8.78, 6.94, 32.19], [5.8, 7.93, 32.19], [7.96, 8.87, 29.86], [6.72, 6.12, 29.76], [6.81, 6.17, 27.44], [9.0, 6.83, 27.74], [5.18, 7.67, 26.92], [9.77, 4.95, 48.51], [8.77, 1.98, 48.65], [8.78, 1.98, 46.34], [0.85, 2.95, 46.3], [7.78, 3.96, 46.3], [9.77, 4.95, 43.95], [8.77, 1.98, 43.97], [8.78, 1.98, 41.62], [0.84, 2.97, 41.62], [7.78, 3.97, 41.62], [9.77, 4.96, 39.26], [8.78, 1.98, 39.26], [8.78, 1.98, 36.91], [0.84, 2.97, 36.91], [7.78, 3.97, 36.91], [9.77, 4.96, 34.55], [8.78, 1.98, 34.55], [8.78, 1.98, 32.19], [0.84, 2.97, 32.19], [7.78, 3.97, 32.19], [9.78, 4.93, 29.93], [8.59, 1.89, 29.73], [8.46, 1.95, 27.44], [0.6, 2.97, 27.68], [7.86, 4.19, 27.75], [5.8, 2.97, 48.51], [4.8, 9.92, 48.65], [4.81, 9.92, 46.34], [6.8, 0.97, 46.3], [3.81, 1.98, 46.3], [5.8, 2.97, 43.95], [4.81, 9.91, 43.97], [4.81, 9.92, 41.62], [6.79, 0.99, 41.62], [3.82, 1.98, 41.62], [5.8, 2.97, 39.26], [4.81, 9.92, 39.26], [4.81, 9.92, 36.91], [6.79, 0.99, 36.91], [3.82, 1.98, 36.91], [5.8, 2.97, 34.55], [4.81, 9.92, 34.55], [4.81, 9.92, 32.19], [6.79, 0.99, 32.19], [3.82, 1.98, 32.19], [5.84, 3.11, 29.92], [5.18, 9.79, 29.97], [4.84, 9.74, 27.78], [6.86, 0.22, 27.08], [4.06, 1.87, 28.06]], "largest_force_eV_per_A": 0.044}, "notes_on_the_results": {"warnings": ["In the slab of CsHgF₃, the elements' potentials have shifted from the bulk's by amounts that differ by 0.25 eV, and their mean places its edges.", "The joined cell has rearranged, moving an atom of K in KI by 1.2 Å, and another search could end elsewhere."]}, "run_times": ["structure search with the learned potential PET-MAD and D3 (173 atoms): 476 s on 16 vCPUs (AMD EPYC).", "r²SCAN+rVV10 potentials and edges of a bulk crystal in our DFT code, 2 runs (2 to 5 atoms): 4 to 5 s each on 16 vCPUs (AMD EPYC).", "HSE06 band edges of a bulk crystal in our DFT code, 2 runs (2 to 5 atoms): 5 to 7 s each on 16 vCPUs (AMD EPYC).", "r²SCAN+rVV10 relaxation of a slab in our DFT code, 5 runs (48 to 173 atoms): 22 to 1,016 s each on 16 vCPUs (AMD EPYC).", "r²SCAN+rVV10 single point of a slab in our DFT code, 5 runs (48 to 173 atoms): 62 to 187 s each on 16 vCPUs (AMD EPYC, Intel Xeon)."]}